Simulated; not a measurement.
{"property": "energy of a planar fault", "host": "ZnTe", "host_structure": "zinc-blende", "fault": "antiphase boundary on (1 1 0)", "condition": "2×10²⁰ free electrons per cm³", "series": ["The antiphase boundary on (1 1 0) in zinc-blende ZnTe, by free carriers"], "definition": "The energy is the excess over the perfect crystal, for each unit of the fault's area. The two elements change places across the boundary, so that as built like atoms bond, as many of each. As it relaxed, its two sides moved 0.5 Å sideways from the ideal structure's. The carriers have a uniform background of opposite charge in place of dopants, in the neutral crystal's lattice. The smearing weakens their binding, and a deep level can draw only on the carriers of this short cell.", "method": "r²SCAN, with plane waves and PAW, in a periodic cell of 56 atoms with no vacuum, and two boundaries in its 61 Å. Its structure was searched for in the unstrained neutral crystal. The learned potential PET-MAD relaxed 4 shaken starts, and 4 in cells doubled in the plane. r²SCAN relaxed the ideal structure, the potential's lowest and a shake of the best, with the atoms and the cell's third vector free. No atom was added or removed. The best was then shaken and relaxed again with the free carriers, so a quite different form that this favours would be missed. The plane waves faded out smoothly about a cutoff of 360 eV, with Gaussian smearing of 0.1 eV, and energies are taken to zero width. It was relaxed on 12×9×1 k-points, and its energy is on 23×17×2. The DFT code's search for lower electronic states ran on each final structure, and included magnetic ones. HSE06, PBEsol and LDA repeated it as single points on r²SCAN's structures, at 300, 300 and 300 eV. The structures were scaled by 0.992 for PBEsol and 0.981 for LDA, which brings the pure host to that functional's own volume. HSE06 took the coarser mesh, and its energies add r²SCAN's change from that to the finer one. There is no spin–orbit coupling, and no vibration or temperature. Neighbours are listed out to 3.23 Å, or to 1.22 times the nearest one's distance if that is more.", "known_errors": "Boundaries of this sort haven't been checked against measurements. Cells half as long again moved 14 faults' energies by 1.2 mJ/m² (0.5%) on average, and at most by 9 (2.5%). A search with about three times the starts changed none of 19 boundaries drawn at random. The effect of strain or of carriers hasn't been checked against measurements.", "fault_energy_mJ_per_m2": {"r2SCAN": 1113, "HSE06": 1173, "PBEsol": 1020, "LDA": 1051}, "agreement": "The methods agree on the sign. They span 153, or 14% of their mean size.", "at_the_fault_r2SCAN": {"energy_for_each_cell_of_the_plane_meV": 1835.7, "area_of_that_cell_ang2": 26.43, "on_the_coarser_mesh_mJ_per_m2": 1112, "expansion_along_the_normal_ang": 0.142, "nearest_inequivalent_atoms": [{"element": "Zn", "height_ang": -5.49, "neighbours_ang": "1 Te at 2.623, 3 Te at 2.650", "bader_charge_e": 0.6}, {"element": "Te", "height_ang": -5.46, "neighbours_ang": "1 Zn at 2.643, 2 Zn at 2.650, 1 Zn at 2.675", "bader_charge_e": -0.61}, {"element": "Te", "height_ang": -3.34, "neighbours_ang": "1 Zn at 2.623, 2 Zn at 2.635, 1 Zn at 2.708", "bader_charge_e": -0.61}, {"element": "Zn", "height_ang": -3.31, "neighbours_ang": "2 Te at 2.635, 1 Te at 2.675, 1 Te at 2.680", "bader_charge_e": 0.59}, {"element": "Te", "height_ang": -1.26, "neighbours_ang": "1 Zn at 2.680, 2 Zn at 2.742, 1 Te at 2.860", "bader_charge_e": -0.34}, {"element": "Zn", "height_ang": -0.92, "neighbours_ang": "1 Zn at 2.342, 1 Te at 2.708, 2 Te at 2.742", "bader_charge_e": 0.33}]}, "perfect_crystal_r2SCAN": {"space_group": "F-43m (216)", "unstrained_cell_to_which_the_indices_refer": {"a_ang": 6.114, "b_ang": 6.114, "c_ang": 6.114, "alpha": 90.0, "beta": 90.0, "gamma": 90.0}, "bulk_modulus_at_fixed_shape_and_sites_GPa": 50, "unstrained_gap_eV": 1.8, "atoms": [{"element": "Zn", "neighbours_ang": "4 Te at 2.648", "bader_charge_e": 0.6}, {"element": "Te", "neighbours_ang": "4 Zn at 2.648", "bader_charge_e": -0.61}]}, "structure_r2SCAN": {"space_group": "Pnnm (58)", "cell_ang": [[4.323, 0.0, 0.0], [0.0, 6.114, 0.0], [0.0, 0.0, 60.812]], "atoms_ang": ["Zn 2.161 3.280 0.940", "Te -0.001 4.810 0.947", "Zn -0.001 0.223 3.112", "Te 2.161 1.752 3.098", "Zn 2.161 3.282 5.260", "Te -0.001 4.812 5.269", "Zn -0.001 0.227 7.444", "Te 2.161 1.755 7.410", "Zn 2.161 3.284 9.575", "Te -0.001 4.816 9.603", "Zn -0.001 0.283 11.760", "Te 2.161 1.790 11.730", "Zn 2.161 3.016 14.145", "Te -0.001 4.669 13.809", "Te -0.001 -0.083 16.324", "Zn 2.161 1.571 15.988", "Te 2.161 2.797 18.403", "Zn -0.001 4.303 18.373", "Te -0.001 -0.230 20.530", "Zn 2.161 1.302 20.558", "Te 2.161 2.831 22.723", "Zn -0.001 4.360 22.689", "Te -0.001 -0.225 24.863", "Zn 2.161 1.304 24.873", "Te 2.161 2.834 27.035", "Zn -0.001 4.364 27.021", "Te -0.001 -0.223 29.186", "Zn 2.161 1.306 29.193", "Te 2.161 2.834 31.353", "Zn -0.001 4.364 31.346", "Te -0.001 -0.223 33.503", "Zn 2.161 1.306 33.518", "Te 2.161 2.832 35.675", "Zn -0.001 4.362 35.666", "Te -0.001 -0.226 37.816", "Zn 2.161 1.303 37.850", "Te 2.161 2.827 40.008", "Zn -0.001 4.360 39.981", "Te -0.001 -0.260 42.136", "Zn 2.161 1.246 42.166", "Te 2.161 2.974 44.215", "Zn -0.001 4.628 44.551", "Zn -0.001 -0.041 46.394", "Te 2.161 1.612 46.730", "Zn 2.161 3.340 48.779", "Te -0.001 4.847 48.808", "Zn -0.001 0.227 50.964", "Te 2.161 1.759 50.936", "Zn 2.161 3.284 53.095", "Te -0.001 4.812 53.128", "Zn -0.001 0.225 55.279", "Te 2.161 1.755 55.269", "Zn 2.161 3.280 57.427", "Te -0.001 4.810 57.441", "Zn -0.001 0.223 59.598", "Te 2.161 1.752 59.592"]}, "notes_on_the_results": {"doubts": ["In HSE06 the DFT code warned of excitonic_instability. That is a numerical caution on a cell with little or no gap, and not a finding.", "This boundary is only metastable. In the neutral, unstrained crystal its r²SCAN energy exceeds that of two free faces on its plane."]}, "run_times": ["r²SCAN relaxation of the perfect crystal, in the DFT code (2 atoms): 9 s on 8 vCPUs (AMD EPYC).", "a search of a boundary's structures on the learned potential PET-MAD (56 atoms): 42 s on 16 vCPUs (AMD EPYC).", "r²SCAN relaxation of a fault, with single points of it and of the perfect crystal, in the DFT code (56 atoms): 2,103 s on 16 vCPUs (Intel Xeon).", "r²SCAN relaxation of a fault under its strain or carriers, with single points of it and of the perfect crystal, in the DFT code, in which at least one calculation stopped for want of memory (56 atoms): 3,180 s on 16 vCPUs (Intel Xeon).", "HSE06 single points on r²SCAN's structures, in the DFT code (56 atoms): 2,484 s on 32 vCPUs (AMD EPYC).", "PBEsol search for the perfect crystal's volume, in the DFT code (2 atoms): 5 s on 8 vCPUs (AMD EPYC).", "PBEsol single points on r²SCAN's structures, in the DFT code (56 atoms): 710 s on 32 vCPUs (Intel Xeon).", "LDA search for the perfect crystal's volume, in the DFT code (2 atoms): 3 s on 8 vCPUs (AMD EPYC).", "LDA single points on r²SCAN's structures, in the DFT code (56 atoms): 1,285 s on 32 vCPUs (Intel Xeon)."]}